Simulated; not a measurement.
{"material": "I4₁/amd ZrSiO₄(110) on Fm-3m CoO(100)", "family": "junctions of semiconductors and insulators", "design": {"substrate": "CoO", "film": "ZrSiO4", "fit": 1}, "method": "One abrupt interface between two stoichiometric slabs in vacuum, at 0 K, with the film strained to the substrate. Indices are on the axes of each space group's standard setting. Each crystal was relaxed beforehand in r²SCAN+rVV10 in VASP. The learned potential PET-MAD ranked its faces and endings, and with D3 chose the arrangement, and but for magnetic metals and some other magnets set the film's thinning and inner displacements and each slab's far face, which DFT holds as they are. r²SCAN+rVV10 in our DFT code (PAW, 480 eV, dipole correction) relaxed up to 6 Å on each side of the interface, and the same atoms of each slab alone, for up to three pairs of endings. The values are those of the pair with the highest work of separation less the cost of its two cuts, which is the potential's less what the bare slabs gain in DFT. Band edges are those of the unstrained bulk crystals in HSE06, plus any spin–orbit shift from r²SCAN in VASP, lined up by the atoms' potentials in each slab's middle, and followed to the interface along any field there.", "check_against_measurements": {"summary": "The valence offsets were compared with published measurements on 103 pairs, whatever face was measured, and the conduction offsets on 40, many of them derived from measured gaps. They were 0.91 and 0.93 eV off (root mean square). Half of the valence offsets were within 0.38 eV, but 19 missed by over 1 eV, and the worst by 3.9 eV. Sorted afterwards, those with a face that is said to be made neutral by a partly filled plane, or with a warning of a field, did no better than predicting no change, and those with a gap of over 6 eV were about 1.2 eV off. The work and the dipole are unchecked. About a fifth of the library was added after this comparison: most of its magnets, ordered alloys and semimetals, every crystal of over 24 atoms, and those with Pr, Nd or a noble gas.", "properties": {"valence offset": {"bar": "missed, with a mean error in a change of 0.92 eV, against a bar of 0.35 and 1.76 for predicting no change", "least_change_taken_as_resolved": "0.95 eV"}, "conduction offset": {"bar": "missed, with a mean error in a change of 0.70 eV, against a bar of 0.35 and 1.42 for predicting no change", "least_change_taken_as_resolved": "0.95 eV"}}}, "known_limit": "Our DFT code often warns that a k-mesh, which is shifted off Γ, lacks the crystal's symmetry. For 107 bulk crystals with that warning, the HSE06 gaps were within 0.1 eV of VASP's. Its effect on the slabs is untested.", "warnings": ["HSE06 can miss a magnet's gap by over 1 eV. It makes those of iron(III)'s and chromium(III)'s oxides too wide, and those of manganese(II)'s compounds too narrow.", "Nothing tests how far the two crystals would react in time, or whether this interface could be grown. Other faces, endings or oxygen contents can give very different values."], "caution": "Some of these results are doubtful; see the notes after them.", "substrate": {"formula": "CoO", "space_group": "Fm-3m", "lattice_lengths_A": [4.215, 4.215, 4.215], "face": "(100)", "cells_in_the_ending": 1, "outer_planes_before_relaxing": "Co₂O₂, Co₂O₂ at 2.1 Å", "on_the_relaxed_bare_face": "each element's outermost atom lies at a depth of 0.0 Å for O and 0.0 Å for Co", "space_group_note": "The group is that without the spins. The cell was relaxed in a magnetic order of lower symmetry.", "hse06_gap_eV": 3.61, "r2scan_rvv10_gap_without_spin_orbit_coupling_eV": 0.82, "spin_orbit_coupling_included": false, "bare_ionisation_energy_eV": 5.28, "bare_electron_affinity_eV": 1.66}, "film": {"formula": "ZrSiO4", "space_group": "I4_1/amd", "lattice_lengths_A": [6.605, 6.605, 5.99], "face": "(110)", "cells_in_the_ending": 1, "outer_planes_before_relaxing": "O₂, ZrSi at 0.9 Å, O₂ at 1.7 Å, O₂ at 2.3 Å", "on_the_relaxed_bare_face": "each element's outermost atom lies at a depth of 0.0 Å for O, 0.8 Å for Si and 1.0 Å for Zr", "note": "The lattice lengths are the unstrained crystal's, and the bare levels the strained film's.", "hse06_gap_eV": 6.49, "r2scan_rvv10_gap_without_spin_orbit_coupling_eV": 5.27, "spin_orbit_coupling_included": true, "bare_ionisation_energy_eV": 9.25, "bare_electron_affinity_eV": 2.76}, "fit": "2 cells of ZrSiO₄(110) on 3 of CoO(100), with [001] along [01-1], in 53.3 Å² and 228 atoms; the film is strained by −0.5% and −4.2% in the plane and +3.2% along its normal", "values": {"valence_offset_eV": -3.2, "conduction_offset_eV": -0.32, "work_of_separation_J_per_m2": 1.06, "shortest_distance_across_A": 2.06, "interface_dipole_eV": 0.78, "alignment": "staggered (type II), with the lower conduction edge in ZrSiO₄ and the higher valence edge in CoO"}, "standard_errors": {}, "definitions": {"valence_offset_eV": "The film's valence edge less the substrate's.", "conduction_offset_eV": "The film's conduction edge less the substrate's.", "work_of_separation_J_per_m2": "The energy to part the interface into two relaxed slabs, with the film still strained.", "shortest_distance_across_A": "The shortest distance between an atom of the substrate and one of the film.", "interface_dipole_eV": "How far joining raises the film's levels against the substrate's, from where a common vacuum level puts them."}, "search": ["the learned potential PET-MAD, with D3's dispersion, relaxed 32 placings, and has a work of separation of 1.15 J/m² for this one", "CoO ends, before relaxing and in one cell of its face, in Co₂O₂, Co₂O₂ at 2.1 Å", "ZrSiO₄ ends, before relaxing and in one cell of its face, in O₂, ZrSi at 0.9 Å, O₂ at 1.7 Å, O₂ at 2.3 Å", "the potential has no spin, and was given Mg in place of Co"], "other_endings": [], "bonding": "shortest distance across 2.06 Å (O–Co, the film's atom first); contacts within 1.17 times their covalent radii and 0.7 Å of both atoms' shortest: O–Co 7.5 per nm² at 2.06–2.09 Å, Zr–O 1.9 per nm² at 2.14 Å", "magnetism": ["bulk CoO is antiferromagnetic, with 2.6 µB on Co, which came lowest from 3 collinear starts in VASP's r²SCAN before it was relaxed; longer and non-collinear orders weren't tried, and the real crystal's may differ", "in our DFT code's spheres, which differ from VASP's, its magnetic atoms nearest the interface have 2.4 to 2.5 µB on Co, against 2.5 µB on Co at the bare face; inside the slab they have 2.5 µB on Co", "CoO's cells are counted as magnetic ones, and its slab's moments needn't cancel", "with spins started as in the bulk, the joined cell has 0.0 µB, and its parts 0.0"], "moments_of_the_structures_atoms_bohr_magnetons": [2.48, 0.04, -2.48, -0.04, 2.5, -0.02, -2.5, 0.02, 2.48, 0.0, -2.48, -0.0, 2.49, -0.0, -2.49, 0.0, 2.5, 0.0, -2.5, -0.0, 2.5, -0.0, -2.5, 0.0, 2.5, -0.0, -2.5, -0.0, 2.5, -0.0, -2.5, -0.0, 2.5, -0.0, -2.49, 0.0, 2.5, 0.02, -2.48, 0.0, 2.51, -0.03, -2.51, 0.06, 2.48, 0.04, -2.48, -0.04, 2.5, -0.02, -2.5, 0.02, 2.48, 0.0, -2.48, -0.0, 2.49, -0.0, -2.49, 0.0, 2.5, 0.0, -2.5, -0.0, 2.5, -0.0, -2.5, 0.0, 2.5, -0.0, -2.5, 0.0, 2.49, 0.0, -2.5, -0.0, 2.49, -0.0, -2.5, -0.0, 2.46, -0.03, -2.42, -0.03, 2.4, -0.01, -2.52, 0.03, 2.48, 0.04, -2.48, -0.04, 2.5, -0.02, -2.5, 0.02, 2.48, 0.0, -2.48, -0.0, 2.49, -0.0, -2.49, 0.0, 2.5, 0.0, -2.5, -0.0, 2.5, -0.0, -2.5, -0.0, 2.5, -0.0, -2.5, -0.0, 2.5, -0.0, -2.5, 0.0, 2.5, -0.0, -2.5, -0.0, 2.5, 0.0, -2.48, 0.01, 2.51, -0.05, -2.42, 0.02, -0.0, -0.0, 0.0, 0.0, 0.0, -0.0, 0.0, 0.0, 0.0, -0.0, -0.0, 0.0, -0.0, -0.0, -0.0, 0.0, -0.0, 0.0, -0.0, -0.0, 0.0, 0.0, 0.0, -0.0, -0.0, -0.0, 0.0, -0.0, -0.0, -0.0, -0.0, -0.0, -0.0, -0.0, 0.0, -0.0, 0.0, -0.0, 0.0, 0.0, -0.0, 0.0, -0.0, 0.0, 0.0, 0.0, -0.02, 0.02, -0.0, -0.0, -0.0, -0.0, 0.0, 0.0, 0.0, -0.0, -0.0, -0.0, 0.0, -0.0, -0.0, 0.0, -0.0, -0.0, 0.0, -0.0, 0.0, 0.0, 0.0, -0.0, 0.0, 0.0, 0.0, 0.0, -0.0, 0.0, 0.0, -0.0, -0.0, -0.0, 0.0, 0.0, -0.0, 0.0, -0.0, 0.0, -0.0, -0.0, 0.0, -0.0, 0.0, -0.0, -0.0, -0.0, 0.03, -0.03], "structure": {"cell_A": [[0.0, 5.957, 0.0], [-8.947, 0.0, 0.0], [0.0, 0.0, 56.0]], "symbols": "Co O Co O Co O Co O Co O Co O Co O Co O Co O Co O Co O Co O Co O Co O Co O Co O Co O Co O Co O Co O Co O Co O Co O Co O Co O Co O Co O Co O Co O Co O Co O Co O Co O Co O Co O Co O Co O Co O Co O Co O Co O Co O Co O Co O Co O Co O Co O Co O Co O Co O Co O Co O Co O Co O Co O Co O Co O Co O Co O Co O Co O Co O Co O Co O Co O Co O O O Zr Si O O O O Zr Si O O O O Zr Si O O O O Zr Si O O O O Zr Si O O O O Zr Si O O O O Zr Si O O O O Zr Si O O O O Zr Si O O O O Zr Si O O O O Zr Si O O O O Zr Si O O O O Zr Si O O O O Zr Si O O O O Zr Si O O O O Zr Si O O", "substrate_atoms": 132, "positions_from_the_learned_potential_A": [[-2.99, 2.95, 7.13], [-4.48, 4.44, 7.11], [-2.99, 5.93, 7.13], [-4.48, 1.46, 7.11], [-4.48, 4.44, 9.21], [-2.98, 5.93, 9.23], [-4.48, 1.46, 9.21], [-2.98, 2.95, 9.23], [-2.98, 5.93, 11.3], [-4.47, 1.46, 11.31], [-2.98, 2.95, 11.3], [-4.47, 4.44, 11.31], [-4.47, 1.46, 13.39], [-2.98, 2.95, 13.39], [-4.47, 4.44, 13.39], [-2.98, 5.93, 13.39], [-2.98, 2.96, 15.5], [-4.47, 4.45, 15.5], [-2.98, 5.93, 15.5], [-4.47, 1.47, 15.5], [-4.47, 4.45, 17.6], [-2.98, 5.94, 17.6], [-4.47, 1.47, 17.6], [-2.98, 2.96, 17.6], [-2.98, 5.94, 19.71], [-4.47, 1.47, 19.71], [-2.98, 2.96, 19.71], [-4.47, 4.45, 19.71], [-4.47, 1.48, 21.82], [-2.98, 2.97, 21.82], [-4.47, 4.46, 21.82], [-2.98, 5.95, 21.82], [-2.99, 2.97, 23.92], [-4.47, 4.46, 23.9], [-2.99, 5.94, 23.91], [-4.47, 1.48, 23.89], [-4.47, 4.44, 26.04], [-2.95, 0.01, 25.97], [-4.46, 1.49, 26.02], [-2.95, 2.94, 25.98], [-5.99, 0.02, 28.11], [-4.4, 1.44, 28.03], [-5.93, 2.94, 28.11], [-4.48, 4.5, 28.09], [-0.0, 2.95, 7.13], [-1.49, 4.44, 7.11], [-0.0, 5.93, 7.13], [-1.49, 1.46, 7.11], [-1.49, 4.44, 9.21], [-0.0, 5.93, 9.23], [-1.49, 1.46, 9.21], [-0.0, 2.95, 9.23], [-0.0, 5.93, 11.3], [-1.49, 1.46, 11.31], [-0.0, 2.95, 11.3], [-1.49, 4.44, 11.31], [-1.49, 1.46, 13.39], [-0.0, 2.95, 13.39], [-1.49, 4.44, 13.39], [-0.0, 5.93, 13.39], [-0.0, 2.96, 15.5], [-1.49, 4.45, 15.5], [-0.0, 5.93, 15.5], [-1.49, 1.47, 15.5], [-1.49, 4.45, 17.6], [-0.0, 5.94, 17.6], [-1.49, 1.47, 17.6], [-0.0, 2.96, 17.6], [0.0, 5.94, 19.71], [-1.49, 1.47, 19.71], [-0.0, 2.96, 19.71], [-1.49, 4.45, 19.71], [-1.49, 1.48, 21.82], [-0.0, 2.97, 21.82], [-1.49, 4.46, 21.82], [0.0, 5.95, 21.82], [-8.94, 2.97, 23.91], [-1.49, 4.46, 23.88], [-8.94, 5.94, 23.92], [-1.49, 1.48, 23.86], [-1.49, 4.46, 26.0], [-0.02, 0.01, 25.98], [-1.49, 1.48, 25.9], [-0.03, 2.94, 25.97], [-3.0, 5.92, 28.04], [-1.49, 1.48, 28.73], [-3.02, 3.03, 28.35], [-1.49, 4.46, 27.98], [-5.97, 2.95, 7.13], [-7.46, 4.44, 7.11], [-5.97, 5.93, 7.13], [-7.46, 1.46, 7.11], [-7.46, 4.44, 9.21], [-5.97, 5.93, 9.23], [-7.46, 1.46, 9.21], [-5.97, 2.95, 9.23], [-5.97, 5.93, 11.3], [-7.46, 1.46, 11.31], [-5.97, 2.95, 11.3], [-7.46, 4.44, 11.31], [-7.46, 1.46, 13.39], [-5.96, 2.95, 13.39], [-7.46, 4.44, 13.39], [-5.96, 5.93, 13.39], [-5.96, 2.96, 15.5], [-7.46, 4.45, 15.5], [-5.96, 5.93, 15.5], [-7.46, 1.47, 15.5], [-7.46, 4.45, 17.6], [-5.96, 5.94, 17.6], [-7.46, 1.47, 17.6], [-5.96, 2.96, 17.6], [-5.96, 5.94, 19.71], [-7.46, 1.47, 19.71], [-5.96, 2.96, 19.71], [-7.46, 4.45, 19.71], [-7.46, 1.48, 21.82], [-5.96, 2.97, 21.82], [-7.46, 4.46, 21.82], [-5.96, 5.95, 21.82], [-5.96, 2.97, 23.93], [-7.46, 4.45, 23.9], [-5.96, 5.95, 23.93], [-7.46, 1.48, 23.89], [-7.45, 4.47, 26.04], [-5.97, 5.94, 25.98], [-7.47, 1.46, 26.02], [-5.96, 2.97, 25.98], [-8.91, 5.89, 28.35], [-7.52, 1.51, 28.03], [-8.92, 3.0, 28.04], [-7.45, 4.41, 28.09], [-8.8, 1.67, 48.89], [-3.12, 1.28, 48.89], [-3.72, 2.97, 47.85], [-3.72, 5.95, 48.08], [-7.25, 1.99, 47.12], [-4.66, 0.96, 47.11], [-6.83, 5.52, 46.37], [-5.08, 3.4, 46.37], [-5.96, 1.48, 45.54], [-1.48, 1.48, 45.51], [-5.13, 5.53, 44.64], [-6.79, 3.39, 44.64], [-4.56, 1.9, 44.0], [-7.36, 1.05, 44.0], [-3.72, 5.95, 43.11], [-3.72, 2.97, 43.12], [-2.9, 1.9, 42.23], [-0.07, 1.06, 42.23], [-6.79, 2.55, 41.59], [-5.13, 0.41, 41.59], [-1.49, 1.48, 40.71], [-5.96, 1.48, 40.7], [-5.13, 2.55, 39.82], [-6.79, 0.41, 39.82], [-0.08, 1.9, 39.18], [-2.89, 1.06, 39.18], [-8.19, 5.95, 38.29], [-3.72, 5.95, 38.3], [-7.37, 1.9, 37.41], [-4.55, 1.06, 37.41], [-6.79, 5.53, 36.77], [-5.13, 3.39, 36.77], [-5.96, 1.48, 35.88], [-1.48, 1.48, 35.88], [-5.13, 5.52, 34.97], [-6.79, 3.4, 34.97], [-4.54, 1.91, 34.34], [-7.38, 1.04, 34.34], [-3.69, 0.01, 33.48], [-3.68, 2.96, 33.46], [-2.84, 1.9, 32.58], [-0.12, 1.06, 32.58], [-6.87, 2.46, 31.94], [-5.04, 0.49, 31.93], [-5.96, 4.46, 31.21], [-5.96, 1.48, 30.99], [-5.42, 2.76, 30.12], [-6.51, 0.2, 30.12], [-4.33, 4.65, 48.89], [-7.59, 4.26, 48.89], [-8.2, 5.95, 47.85], [-8.2, 2.97, 48.08], [-2.78, 4.97, 47.12], [-0.19, 3.94, 47.11], [-2.36, 2.54, 46.37], [-0.61, 0.42, 46.37], [-1.48, 4.46, 45.54], [-5.96, 4.46, 45.51], [-0.65, 2.55, 44.64], [-2.32, 0.41, 44.64], [-0.08, 4.88, 44.0], [-2.89, 4.03, 44.0], [-8.19, 2.97, 43.11], [-8.2, 5.95, 43.12], [-7.37, 4.88, 42.23], [-4.55, 4.04, 42.23], [-2.31, 5.53, 41.59], [-0.66, 3.39, 41.59], [-5.96, 4.46, 40.71], [-1.48, 4.46, 40.7], [-0.65, 5.53, 39.82], [-2.31, 3.39, 39.82], [-4.55, 4.88, 39.18], [-7.37, 4.04, 39.18], [-3.72, 2.97, 38.29], [-8.2, 2.97, 38.3], [-2.9, 4.88, 37.41], [-0.07, 4.04, 37.41], [-2.31, 2.55, 36.77], [-0.66, 0.41, 36.77], [-1.49, 4.46, 35.88], [-5.96, 4.46, 35.88], [-0.66, 2.54, 34.98], [-2.31, 0.42, 34.99], [-0.12, 4.86, 34.3], [-2.85, 4.05, 34.3], [-8.22, 2.94, 33.48], [-8.23, 5.95, 33.46], [-7.37, 4.88, 32.59], [-4.55, 4.03, 32.58], [-2.39, 5.56, 31.82], [-0.58, 3.35, 31.82], [-1.48, 1.48, 31.0], [-1.48, 4.46, 31.0], [-0.54, 5.57, 30.29], [-2.43, 3.34, 30.29]], "relaxed_positions_A": [[-2.99, 2.95, 7.13], [-4.48, 4.44, 7.11], [-2.99, 5.93, 7.13], [-4.48, 1.46, 7.11], [-4.48, 4.44, 9.21], [-2.98, 5.93, 9.23], [-4.48, 1.46, 9.21], [-2.98, 2.95, 9.23], [-2.98, 5.93, 11.3], [-4.47, 1.46, 11.31], [-2.98, 2.95, 11.3], [-4.47, 4.44, 11.31], [-4.47, 1.46, 13.39], [-2.98, 2.95, 13.39], [-4.47, 4.44, 13.39], [-2.98, 5.93, 13.39], [-2.98, 2.96, 15.5], [-4.47, 4.45, 15.5], [-2.98, 5.93, 15.5], [-4.47, 1.47, 15.5], [-4.47, 4.45, 17.6], [-2.98, 5.94, 17.6], [-4.47, 1.47, 17.6], [-2.98, 2.96, 17.6], [-2.98, 5.94, 19.71], [-4.47, 1.47, 19.71], [-2.98, 2.96, 19.71], [-4.47, 4.45, 19.71], [-4.47, 1.48, 21.82], [-2.98, 2.97, 21.82], [-4.47, 4.46, 21.82], [-2.98, 5.95, 21.82], [-2.98, 2.96, 23.94], [-4.46, 4.46, 23.94], [-2.98, 5.95, 23.91], [-4.47, 1.48, 23.93], [-4.45, 4.45, 26.06], [-2.92, 0.01, 26.01], [-4.45, 1.48, 26.02], [-2.96, 2.93, 26.07], [-6.03, 0.03, 28.13], [-4.4, 1.44, 28.06], [-5.92, 2.92, 28.12], [-4.47, 4.53, 28.14], [-0.0, 2.95, 7.13], [-1.49, 4.44, 7.11], [-0.0, 5.93, 7.13], [-1.49, 1.46, 7.11], [-1.49, 4.44, 9.21], [-0.0, 5.93, 9.23], [-1.49, 1.46, 9.21], [-0.0, 2.95, 9.23], [-0.0, 5.93, 11.3], [-1.49, 1.46, 11.31], [-0.0, 2.95, 11.3], [-1.49, 4.44, 11.31], [-1.49, 1.46, 13.39], [0.0, 2.95, 13.39], [-1.49, 4.44, 13.39], [0.0, 5.93, 13.39], [0.0, 2.96, 15.5], [-1.49, 4.45, 15.5], [0.0, 5.93, 15.5], [-1.49, 1.47, 15.5], [-1.49, 4.45, 17.6], [0.0, 5.94, 17.6], [-1.49, 1.47, 17.6], [0.0, 2.96, 17.6], [0.0, 5.94, 19.71], [-1.49, 1.47, 19.71], [0.0, 2.96, 19.71], [-1.49, 4.45, 19.71], [-1.49, 1.48, 21.82], [0.0, 2.97, 21.82], [-1.49, 4.46, 21.82], [0.0, 5.95, 21.82], [-8.95, 2.97, 23.91], [-1.49, 4.45, 23.92], [-8.95, 5.94, 23.94], [-1.49, 1.48, 23.9], [-1.49, 4.45, 26.0], [-0.03, 0.01, 26.06], [-1.47, 1.5, 26.02], [-0.02, 2.94, 26.02], [-3.0, 5.97, 28.08], [-1.49, 1.48, 28.82], [-3.02, 3.04, 28.34], [-1.48, 4.44, 28.01], [-5.97, 2.95, 7.13], [-7.46, 4.44, 7.11], [-5.97, 5.93, 7.13], [-7.46, 1.46, 7.11], [-7.46, 4.44, 9.21], [-5.97, 5.93, 9.23], [-7.46, 1.46, 9.21], [-5.97, 2.95, 9.23], [-5.97, 5.93, 11.3], [-7.46, 1.46, 11.31], [-5.97, 2.95, 11.3], [-7.46, 4.44, 11.31], [-7.46, 1.46, 13.39], [-5.96, 2.95, 13.39], [-7.46, 4.44, 13.39], [-5.96, 5.93, 13.39], [-5.96, 2.96, 15.5], [-7.46, 4.45, 15.5], [-5.96, 5.93, 15.5], [-7.46, 1.47, 15.5], [-7.46, 4.45, 17.6], [-5.96, 5.94, 17.6], [-7.46, 1.47, 17.6], [-5.96, 2.96, 17.6], [-5.96, 5.94, 19.71], [-7.46, 1.47, 19.71], [-5.96, 2.96, 19.71], [-7.46, 4.45, 19.71], [-7.46, 1.48, 21.82], [-5.96, 2.97, 21.82], [-7.46, 4.46, 21.82], [-5.96, 5.95, 21.82], [-5.96, 2.97, 23.93], [-7.46, 4.46, 23.94], [-5.96, 5.94, 23.94], [-7.45, 1.48, 23.93], [-7.46, 4.45, 26.06], [-5.95, 5.93, 26.04], [-7.48, 1.46, 26.02], [-5.97, 2.98, 26.02], [-8.92, 5.89, 28.33], [-7.56, 1.52, 28.03], [-8.98, 3.02, 28.13], [-7.44, 4.38, 28.16], [-8.81, 1.68, 48.85], [-3.12, 1.29, 48.85], [-3.72, 2.97, 47.81], [-3.72, 5.95, 48.05], [-7.25, 1.99, 47.08], [-4.66, 0.97, 47.08], [-6.83, 5.52, 46.34], [-5.09, 3.4, 46.34], [-5.96, 1.48, 45.5], [-1.49, 1.48, 45.47], [-5.13, 5.53, 44.6], [-6.79, 3.39, 44.61], [-4.56, 1.9, 43.97], [-7.36, 1.06, 43.97], [-3.72, 5.95, 43.08], [-3.72, 2.97, 43.08], [-2.9, 1.9, 42.19], [-0.08, 1.06, 42.19], [-6.79, 2.55, 41.56], [-5.14, 0.41, 41.56], [-1.49, 1.48, 40.67], [-5.96, 1.48, 40.67], [-5.13, 2.55, 39.79], [-6.79, 0.41, 39.78], [-0.08, 1.9, 39.15], [-2.89, 1.06, 39.15], [-8.2, 5.95, 38.26], [-3.72, 5.95, 38.26], [-7.37, 1.9, 37.37], [-4.55, 1.06, 37.37], [-6.79, 5.53, 36.73], [-5.14, 3.39, 36.74], [-5.96, 1.48, 35.85], [-1.49, 1.48, 35.85], [-5.12, 5.53, 34.97], [-6.8, 3.39, 34.97], [-4.55, 1.92, 34.32], [-7.37, 1.04, 34.33], [-3.7, 0.01, 33.44], [-3.7, 2.97, 33.43], [-2.86, 1.89, 32.57], [-0.11, 1.07, 32.57], [-6.87, 2.49, 31.9], [-5.04, 0.48, 31.89], [-5.96, 4.47, 31.13], [-5.96, 1.49, 30.98], [-5.34, 2.74, 30.13], [-6.59, 0.23, 30.13], [-4.33, 4.66, 48.85], [-7.59, 4.27, 48.85], [-8.2, 5.95, 47.81], [-8.2, 2.97, 48.05], [-2.78, 4.97, 47.08], [-0.19, 3.94, 47.08], [-2.36, 2.54, 46.34], [-0.61, 0.42, 46.34], [-1.49, 4.46, 45.5], [-5.96, 4.46, 45.47], [-0.65, 2.55, 44.6], [-2.32, 0.41, 44.61], [-0.08, 4.88, 43.97], [-2.89, 4.04, 43.97], [-8.2, 2.97, 43.08], [-8.2, 5.95, 43.08], [-7.37, 4.88, 42.19], [-4.55, 4.04, 42.19], [-2.31, 5.53, 41.56], [-0.66, 3.39, 41.56], [-5.96, 4.46, 40.67], [-1.49, 4.46, 40.67], [-0.66, 5.53, 39.79], [-2.31, 3.39, 39.78], [-4.55, 4.88, 39.15], [-7.37, 4.04, 39.15], [-3.72, 2.97, 38.26], [-8.2, 2.97, 38.26], [-2.9, 4.88, 37.37], [-0.08, 4.04, 37.37], [-2.31, 2.55, 36.73], [-0.66, 0.41, 36.74], [-1.49, 4.46, 35.85], [-5.96, 4.46, 35.85], [-0.65, 2.55, 34.98], [-2.32, 0.41, 34.98], [-0.11, 4.87, 34.29], [-2.86, 4.05, 34.29], [-8.22, 2.95, 33.44], [-8.22, 5.95, 33.43], [-7.35, 4.87, 32.58], [-4.57, 4.05, 32.57], [-2.38, 5.55, 31.83], [-0.59, 3.36, 31.82], [-1.48, 1.48, 30.96], [-1.48, 4.46, 30.98], [-0.54, 5.57, 30.29], [-2.43, 3.34, 30.29]], "largest_force_eV_per_A": 0.049}, "notes_on_the_results": {"warnings": ["CoO's d shells can be filled in several ways of nearly equal energy, and no lower one was sought, in the bulk or in a slab. Its gap and the work are less sure for that."]}, "run_times": ["structure search with the learned potential PET-MAD and D3 (228 atoms): 511 s on 16 vCPUs (AMD EPYC).", "r²SCAN+rVV10 potentials and edges of a bulk crystal in our DFT code, 2 runs (4 to 12 atoms): 5 to 25 s each on 16 vCPUs (AMD EPYC).", "HSE06 band edges of a bulk crystal in our DFT code, 2 runs (4 to 12 atoms): 9 to 16 s each on 16 vCPUs (AMD EPYC, Intel Xeon).", "r²SCAN+rVV10 relaxation of a slab in our DFT code (228 atoms): 2,860 s on 60 vCPUs (Intel Xeon).", "r²SCAN+rVV10 single point of a slab in our DFT code, 2 runs (132 to 228 atoms): 302 to 1,502 s each on 60 vCPUs (Intel Xeon).", "r²SCAN+rVV10 relaxation of a slab in our DFT code, 2 runs (96 to 132 atoms): 61 to 1,844 s each on 16 vCPUs (Intel Xeon).", "r²SCAN+rVV10 single point of a slab in our DFT code (96 atoms): 89 s on 16 vCPUs (Intel Xeon)."]}